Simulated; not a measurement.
{"step": "Si3H8* + F* → SiH3SiH2SiH2* + HF*", "face": "C49-TiSi₂(021)", "method": "r²SCAN+rVV10 single points in two plane-wave PAW programs, our DFT code and VASP 6.6.1 (at 600 eV, mostly on its GW or hard potentials, with real-space projectors and from a rough start in RPBE), on a saddle and the minima on its two sides, as rev-vdW-DF2 made them from a learned potential's path. They share the slab of 90 atoms, the k-mesh and the smearing. Both values are without spin, so that they can be compared. rev-vdW-DF2 found no moment at the saddle, though r²SCAN may have a lower, magnetic state. The minima needn't be the lowest states of the reactants and products, and a star marks what is adsorbed. This tests the programs, and says nothing of the functional's own error.", "bonded": {"before": "H to 1 Ti (×2); Si to 1 Ti; F to 1 Ti", "top": "Si to 1 Ti (×2); H to 1 Ti; F to 1 Ti", "after": "Si to 1 Si and 1 Ti; H to 1 Ti (×2); Si to 1 Ti"}, "top_above_the_minimum_before_it_eV": {"our DFT code": 1.207, "VASP": 1.215, "difference": "0.008 eV, 0.7% of their mean size"}, "top_above_the_minimum_after_it_eV": {"our DFT code": 1.661, "VASP": 1.662, "difference": "0.001 eV, 0.1% of their mean size"}, "run_times": ["r²SCAN+rVV10 single point on a slab in our DFT code, with a search for lower electronic states, 3 runs (102 atoms): 325 to 435 s each on 16 vCPUs (Intel Xeon)."]}